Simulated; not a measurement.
{"formula": "La3Ga", "space_group": "P6_3/mmc", "property": "relaxed structure and formation energy", "method": {"name": "r²SCAN", "program": "dft", "known_error": "On alloys and other crystals with few anions or none in our tests, it missed measured formation enthalpies by 0.05 eV per atom and volumes by 1.5% on average. Its competing phases and elements may have used any of our builds. Put on one zero, their energies agreed within 0.13 meV per atom in nine of ten, but about one magnetic run in fifty ended in another state."}, "notes": ["A learned potential took the relaxation's first steps, and DFT finished it. No distortion of lower symmetry was looked for, except any that an order of spins or orbitals brings, so the crystal may be unstable against one.", "The hull is built from a list of measured and predicted phases of these elements, in the same method. Most of those were relaxed by a learned potential and then loosely by DFT, which in a few left the potential's cell as it was.", "The states at the Fermi level are averaged over about 0.1 eV.", "The formation energy is relative to double hcp La and α-Ga."], "values": {"formation_energy_eV_per_atom": -0.349, "energy_above_hull_meV_per_atom": 31, "cohesive_energy_eV_per_atom": 4.01, "band_gap_eV": 0.0, "states_at_fermi_level_per_eV_per_atom": 1.13, "unenhanced_sommerfeld_coefficient_mJ_per_K2_per_mol_of_atoms": 2.66, "density_g_per_cm3": 6.72, "volume_Å3_per_atom": 30.04, "magnetic_order": "none", "dimensions_of_bonding": 3, "is_polar": false, "nearest_neighbours_Å": {"La–Ga": 3.25, "La–La": 3.25}, "neighbours": {"La": "8 La (2 at 3.25, 4 at 3.51 and 2 at 3.97 Å) and 4 Ga (2 at 3.25 and 2 at 3.62 Å) [anticuboctahedron]", "Ga": "12 La (6 at 3.25 and 6 at 3.62 Å) [anticuboctahedron]"}, "lowest_mixture_of_other_formulas": [{"formula": "La9Ga4", "space_group": "I4/m", "share_of_atoms": 0.812, "formation_energy_eV_per_atom": -0.458, "structure_is_by_analogy": true}, {"formula": "La", "share_of_atoms": 0.188}], "energy_above_that_mixture_meV_per_atom": 23}, "measured": ["Measured on La3Ga (Cu3Au type, Pm-3m): band gap 0 eV (a metal, no gap).", "Measured on GaLa3 (phase not stated): band gap 0 eV (a metal, no gap)."], "structure": {"cell": {"a": 7.226, "c": 5.315}, "sites": [["La", "6h", 0.8166, 0.6332, 0.25], ["Ga", "2c", "1/3", "2/3", 0.25]], "relaxed_in": "r²SCAN", "before_relaxation": {"source": "a guess, made by putting other elements into another crystal's structure, and relaxing or resizing it with learned potentials", "space_group": "P6_3/mmc", "cell": {"a": 7.134, "c": 5.37}, "sites": [["La", "6h", 0.8167, 0.6334, 0.25], ["Ga", "2c", "1/3", "2/3", 0.25]]}}, "notes_on_the_results": {"notes": ["The crystal lies 31 meV per atom above another structure of this formula, one from our own calculations in space group P2_1/c. That structure has a formation energy of −0.380 eV per atom and 31.0 Å³ per atom, and is listed with 16 atoms in its primitive cell. On its own mesh of k-points, that structure's gap is zero in r²SCAN.", "The relaxed crystal is itself among the listed phases, one built by analogy with a form of La₃Al.", "No lower state came from starting with parallel or opposed spins."]}, "run_times": {"relaxation_and_ground_state": ["The learned potential PET-MAD, first guess at the structure, which DFT may not use (8 atoms): 13 s on 4 vCPUs (AMD EPYC).", "r²SCAN single point, 14 runs (8 atoms): from 7 s (175 k-points, light settings) to 71 s (175 k-points, spin-polarised, light settings) on 4 vCPUs, summing to 8.3 min.", "r²SCAN single point, 4 runs (16 atoms, spin-polarised, light settings): from 13 s to 28 s (both of those: 100 k-points) on 16 vCPUs (Intel Xeon), summing to 81 s.", "r²SCAN relaxation (8 atoms, 189 k-points, 5 steps): 27 s on 4 vCPUs (Intel Xeon).", "r²SCAN single point with band energies (8 atoms, 288 k-points, bands at 104 k-points): 11 s on 16 vCPUs (Intel Xeon).", "Together these used 61 vCPU-minutes."]}}